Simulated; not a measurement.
{"formula": "Sc5Ni9Si7", "space_group": "P-6", "property": "orbital make-up of the electronic states", "method": {"name": "r²SCAN, with Löwdin's projections of the states", "program": "our DFT code", "known_error": "In our tests on 61 crystals, our DFT code and VASP agreed within 0.05 eV on a centre and 1 point on a share nine times in ten, but another choice of orbitals often changes a share by 10 to 60% of itself, and typically moves a centre by 0.1 eV, or by 0.3 for an early metal's d and 0.7 for a metal's p."}, "notes": ["Our DFT code projects the states on free atoms' orbitals, made orthogonal by Löwdin's method, and our own script averages over energy, so counts and shares are approximate.", "A shell's centre is the mean energy of the middle 80% of its filled states, over all its element's atoms, and its marks are the means around their 10% and 90% points. Its count includes its share of the bonds, so a formally empty shell has one too.", "Energies are from the Fermi level, and states are counted down to −12 eV, or −17 for Sc 3d and Si 3p. A shell may have gaps between its marks, so its centre is a mean and needn't be a level. Weight in a distant band can pull a mark far out, and the centre too.", "Densities of states are of both spins, and are converged to about 5%, except beside narrow peaks and in dips. Those at the Fermi level are averaged over about 0.1 eV, so beside a steep edge they take in its tail.", "The rest of the states lies in shells that aren't named, such as most elements' outer s, or in no orbital, as between the atoms. Most metals' empty p shells aren't projected on, so their neighbours' counts and shares take in part of that weight.", "The d shell of Sc is wide enough to take in part of the neighbours' states, so its weight in the filled states and at the Fermi level can be too high."], "values": {"filled_shells": {"Sc 3d": {"electrons_per_atom": 2.0, "centre_eV": -2.38, "lower_mark_eV": -6.7, "upper_mark_eV": -0.4}, "Ni 3d": {"electrons_per_atom": 8.9, "centre_eV": -2.39, "lower_mark_eV": -4.0, "upper_mark_eV": -1.1}, "Si 3p": {"electrons_per_atom": 3.2, "centre_eV": -3.56, "lower_mark_eV": -5.7, "upper_mark_eV": -0.9}}, "states_at_the_fermi_level_per_eV_per_atom": 0.32, "mean_states_per_eV_per_atom_in_ranges_from_the_fermi_level": {"−1.5 to 0 eV": 0.74, "−0.3 to 0 eV": 0.38, "0 to 0.3 eV": 0.28, "0 to 1.5 eV": 0.43}, "shares_at_the_fermi_level_percent": {"Ni 3d": 35, "Sc 3d": 32, "Si 3p": 24, "the rest": 8}, "states_at_the_fermi_level_per_eV_per_atom_of_its_element": {"Sc 3d": 0.44, "Ni 3d": 0.27, "Si 3p": 0.24}}, "structure": {"cell": {"a": 9.355, "c": 3.766}, "sites": [["Sc", "1a", 0, 0, 0], ["Sc", "1d", "1/3", "2/3", 0.5], ["Sc", "3j", 0.4351, 0.2127, 0], ["Ni", "3j", 0.1129, 0.7342, 0], ["Ni", "3k", 0.0313, 0.2779, 0.5], ["Ni", "3k", 0.4927, 0.4551, 0.5], ["Si", "1f", "2/3", "1/3", 0.5], ["Si", "3j", 0.0911, 0.4781, 0], ["Si", "3k", 0.2337, 0.2187, 0.5]], "relaxed_in": "r²SCAN", "starting_structure": "a guess, made by putting other elements into another crystal's structure, and relaxing or resizing it with learned potentials"}, "ground_state": {"method": "r²SCAN", "program": "our DFT code", "energy_above_hull_meV_per_atom": 11, "magnetic_order": "none"}, "notes_on_the_results": {"notes": ["Within 1.5 eV of the Fermi level the density of states, per eV and atom and averaged over about 0.1 eV, is highest (1.48) at the lower end of that range. Within 1.5 eV of the Fermi level it is lowest (0.20) at +1.40 eV."]}, "run_times": {"this_property": ["Our DFT code, r²SCAN single point with density of states (21 atoms, 250 k-points, 1,088-point k-mesh for the density of states): 2.2 min on 16 vCPUs (Intel Xeon)."]}}